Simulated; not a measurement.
{"reaction": "MoOCl4 + H2 → MoH(OH)Cl4", "what": "Addition in the gas: the H–H bond of H2 adds across Mo=O, with H going to Mo.", "about": "One reaction of two uncharged molecules in the gas. The first is a precursor for atomic layer or chemical vapour deposition, a fragment of one or the product of its earlier exchanges, and the other a co-reactant, etchant, by-product or radical that it may meet. Such reactions run where doses overlap, and are only analogues of those on a surface. The reaction was listed by rule, so the same pair may react faster in another way, and its molecules may never have been made. Each is taken as a monomer, though some, such as BH3 and many of Al's, dimerise. Formulas show which atoms are joined, and no multiple bonds.", "method": {"program": "PySCF 2.15.1, in Gaussian basis sets with density fitting. Elements beyond Kr have scalar-relativistic core potentials, and lighter ones no relativity.", "search": "The learned potential OrbMol-v2 searched each molecule's shapes, conformers and spins. It sought the path from random guesses with the bonds half made, and by drawing the free molecules together, and followed each saddle down on both sides. Isomers of one complex are taken to interconvert freely.", "structures": "The lowest few forms of each molecule and the lowest path's saddles were relaxed in ωB97X-D3(BJ), in def2-TZVP with def2-SVP on C and H. So were that path's intermediates, and the reactants' complex and the deepest one where the potential binds them by over 34 kJ/mol, in one whole spin. That functional also gave the harmonic vibrations (by finite differences), the dipoles, the Mayer bond orders and the Hirshfeld charges, whose free atoms are spherical, spin-restricted Hartree–Fock ones.", "energies": "Single points on those structures in def2-TZVPD, with no counterpoise correction. ωB97M-V is the main method, and each molecule has the spin that is lowest in it. Open shells are unrestricted, and so is a singlet saddle, pair's complex or molecule with a partly filled d shell, where ωB97X-D3(BJ) finds that lower. Those states were tested for stability only in that functional, from which the others start. The d⁰ molecules of Cr, Ru and Os were tested too, unless a doubt says otherwise, but are taken as open shells only where all four functionals prefer that by 8 kJ/mol or more, since exact exchange favours it. Other singlet molecules are restricted and untested. r²SCAN has no exact exchange, and usually puts barriers too low. Spin–orbit coupling is left out, but for the levels of free O, OH and halogen atoms, which are from separate first-order PBE0 runs in our DFT code.", "CCSD(T)": "On restricted Hartree–Fock orbitals with a frozen core, in def2-TZVPP, plus MP2's change on going to def2-QZVPP. It isn't extrapolated to a complete basis. Transition metals' outer s and p shells, and the d shells of Ga to Br and In to I, are correlated in these valence bases with no counterpoise correction, which overbinds their saddles and complexes (by up to 26 kJ/mol, or 39%, in a few tests in MP2).", "thermal_terms": "Ideal gases at 1 bar, of rigid rotors with unscaled harmonic vibrations, each in one conformer. The entropy of modes under about 100 cm⁻¹ is damped by Grimme's formula. All the methods share these terms.", "rates": "Transition-state theory from the free reactants over each saddle, with Eckart's tunnelling. That is in series with their meeting, as hard spheres 5 Å across, and with the products' parting, by detailed balance with such a meeting (or for a single product, with its falling apart at kT/h). They're forward rates, in the limit of high pressure, with any complex in a steady state. An error of 10 kJ/mol changes one eightfold at 300 °C. The shared entropies' error can be tenfold too, and isn't in the spread."}, "known_errors": ["Against measurements on small molecules, ωB97M-V missed three of our five marks. Its reaction enthalpies are off by 7 kJ/mol on average (8%) in 27 cases with no transition metal, which passed, and by 20 (24%) in 14 with one, which missed. Its 16 rates of abstraction are off threefold on average, which passed. Its 12 other rates are off twentyfold, and their changes between like cases by 106%, which missed. The worst are its only two of transition metals: Ti(NMe2)4 with NH3 is ten million times too slow, for no known reason, and Fe(CO)4 with H2, which changes spin, 20,000 times too fast. Its 20 activation energies are off by 7 kJ/mol (42%), which missed. In that order CCSD(T), which lacks that Ti case, is off by 6%, 16%, elevenfold, eightfold and 21%. Four more cases have no calculated rate. Nearly all the rates are of silanes and germanes, and none is of Mo, W, Ru, Rh or Ir, nor of an exchange between centres, a silylation, an addition to an oxo or a transfer of O.", "In 47 random cases with a rate, most of them small, a separate search from other random starts gave one over ten times higher in 1 (2%), by 300,000 times, and over ten times lower in 2.", "DFT refines only the potential's lowest saddle for a stage, unless that fails. "], "molecules": {"MoOCl4": {"spin": "singlet", "charges_e": ["Mo +0.82"], "dipole_D": 0.01, "symmetry_number": 4}, "H2": {"spin": "singlet", "reacting_bonds": ["H–H 0.76 Å, order 1.00"], "dipole_D": 0.0, "symmetry_number": 2}, "MoH(OH)Cl4": {"spin": "singlet", "reacting_bonds": ["Mo–H 1.62 Å, order 0.83", "H–O 0.98 Å, order 0.91"], "charges_e": ["Mo +0.71"], "dipole_D": 0.21, "symmetry_number": 1}}, "the_parted_bond_in_the_product": "H–H 3.37 Å, order 0.00", "reaction_enthalpy_at_298_K_kJ_mol": {"ωB97M-V": 66.9, "PW6B95-D3(BJ)": 70.1, "PBE0-D3(BJ)": 61.5, "r²SCAN-D4": 79.6, "CCSD(T)": 81.0, "range": "19.5 kJ/mol, 27% of their mean size", "signs": "agree"}, "of_which_zero_point_kJ_mol": 25.2, "reaction_entropy_at_298_K_J_mol_K": -109.9, "ωB97M-V_reaction_free_energy_at_1_bar_kJ_mol": {"100 °C": 108.1, "200 °C": 119.8, "300 °C": 131.6, "400 °C": 143.5}, "paths": [{"whole_spin": "singlet", "tries": 192, "path": "The lowest found. A lower one may exist.", "stages": [{"saddle_between": "the reactants' complex and the product, by descents in DFT", "imaginary_mode_cm-1": "1830i", "enthalpy_over_the_free_reactants_at_298_K_kJ_mol": {"ωB97M-V": 214.3, "PW6B95-D3(BJ)": 215.0, "PBE0-D3(BJ)": 202.2, "r²SCAN-D4": 207.8, "CCSD(T)": 213.8, "range": "12.8 kJ/mol, 6% of their mean size", "signs": "agree"}, "of_which_zero_point_kJ_mol": 12.9, "entropy_at_298_K_J_mol_K": -113.3, "parting": ["H–H 1.06 Å, order 0.30"], "forming": ["Mo–H 1.76 Å, order 0.62", "H–O 1.25 Å, order 0.39"], "other_bonds_between_the_two": ["Mo–H 1.83 Å, order 0.27"], "charge_on_the_first_reactants_atoms_e": -0.14, "structure_Å": "Mo 0.00 0.00 0.00; Cl 0.69 1.63 1.42; Cl 1.48 -1.33 1.10; Cl 0.75 -1.30 -1.78; Cl -0.08 1.82 -1.44; O -1.46 -0.48 0.83; H -1.20 -0.18 -1.27; H -1.74 -0.42 -0.38"}]}], "rates": {"°C": [100, 200, 300, 400], "log10_rate_constant_cm3_per_molecule_and_s": {"ωB97M-V": [-40.7, -35.1, -31.2, -28.3], "PW6B95-D3(BJ)": [-40.8, -35.2, -31.2, -28.4], "PBE0-D3(BJ)": [-39.1, -33.8, -30.1, -27.4], "r²SCAN-D4": [-39.9, -34.4, -30.6, -27.8], "CCSD(T)": [-40.7, -35.1, -31.1, -28.3], "range": [1.7, 1.4, 1.1, 1.0]}, "ωB97M-V_log10_chance_per_collision": [-31.9, -26.4, -22.5, -19.7], "ωB97M-V_limited_at_300_°C_by": "a saddle", "ωB97M-V_tunnelling_factor_at_the_highest_saddle": [41.0, 5.6, 2.9, 2.1]}, "doubts": ["A single product has to lose its energy in collisions, so at a reactor's low pressure the rate can be far lower, or the product may fall apart in another way."], "run_times": ["search over shapes, conformers and spins, with the learned potential OrbMol-v2, 3 runs (2 to 8 atoms): 12 to 45 s each on 4 vCPUs (AMD EPYC, Intel Xeon).", "ωB97X-D3(BJ) relaxations and vibrations, and single points in four functionals, in PySCF, 2 runs (6 to 8 atoms): 326 to 1,166 s each on 8 vCPUs (AMD EPYC).", "ωB97X-D3(BJ) relaxations and vibrations, and single points in four functionals, in PySCF (2 atoms): 8 s on 4 vCPUs (AMD EPYC).", "search for a reaction's path, with the learned potential OrbMol-v2, 2 runs (8 atoms): 80 to 262 s each on 16 vCPUs (AMD EPYC, Intel Xeon).", "ωB97X-D3(BJ) saddle search and vibrations, and single points in four functionals, in PySCF (8 atoms): 1,392 s on 8 vCPUs (AMD EPYC).", "CCSD(T) in a triple-zeta basis, and MP2 in that and a quadruple-zeta one, in PySCF, 2 runs (8 atoms): 877 to 1,034 s each on 16 vCPUs (AMD EPYC).", "CCSD(T) in a triple-zeta basis, and MP2 in that and a quadruple-zeta one, in PySCF (6 atoms): 504 s on 8 vCPUs (AMD EPYC).", "CCSD(T) in a triple-zeta basis, and MP2 in that and a quadruple-zeta one, in PySCF (2 atoms): 4 s on 4 vCPUs (AMD EPYC)."]}